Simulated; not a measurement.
{"formula": "La2Ni5Al5", "space_group": "Pm", "property": "Bader charges", "method": {"name": "r²SCAN, with Bader's analysis of the density", "program": "our DFT code", "known_error": "In our tests on over 100 crystals, our DFT code's and VASP's mean charges of an element differed by 0.01 e in the median, and by about 0.3 e at most, in perchlorates, where our DFT code's match a calculation with all the electrons."}, "notes": ["Sites are numbered by element in the order of the structure's list, and are given only where an element's atoms differ by 0.05 e or more.", "A Bader charge is not an oxidation state: in a salt it's usually smaller, and in an alloy it also counts how the atoms share the space.", "Our own script averages the atoms' charges, and gives any maximum of the density on a bond between two like atoms of a non-metal or metalloid to those atoms.", "Electrons between the atoms, as in an electride, count as an atom's unless the density has a maximum there."], "values": {"mean_charges_e": {"La": 1.36, "Ni": -1.58, "Al": 1.03}, "charges_of_unlike_sites_e": {"La1": 1.4, "La2": 1.38, "La3": 1.4, "La4": 1.39, "La5": 1.3, "La6": 1.31, "Ni1": -0.76, "Ni2": -0.73, "Ni3": -0.76, "Ni4": -1.58, "Ni5": -1.58, "Ni6": -1.97, "Ni7": -1.6, "Ni8": -1.98, "Ni9": -2.0, "Ni10": -1.51, "Ni11": -1.58, "Ni12": -2.07, "Ni13": -2.03, "Ni14": -1.5, "Ni15": -2.0, "Al1": 0.83, "Al2": 1.14, "Al3": 1.1, "Al4": 1.11, "Al5": 0.82, "Al6": 0.86, "Al7": 0.94, "Al8": 1.14, "Al9": 1.22, "Al10": 1.09, "Al11": 1.15, "Al12": 0.97, "Al13": 1.11, "Al14": 1.03, "Al15": 0.97}, "mean_basin_volumes_Å3": {"La": 20.6, "Ni": 19.3, "Al": 11.4}}, "structure": {"cell": {"a": 9.047, "b": 4.122, "c": 15.655, "beta": 89.95}, "sites": [["La", "1a", 0, 0, 0], ["La", "1a", -0.0012, 0, 0.3332], ["La", "1a", 0.4959, 0, 0.8323], ["La", "1a", 0.4988, 0, 0.5051], ["La", "1b", 0.4827, 0.5, 0.1675], ["La", "1b", 0.9916, 0.5, 0.6742], ["Ni", "1a", 0.1436, 0, 0.8172], ["Ni", "1a", 0.1996, 0, 0.1676], ["Ni", "1a", 0.6993, 0, 0.67], ["Ni", "1b", 0.2231, 0.5, 0.0735], ["Ni", "1b", 0.2246, 0.5, 0.2607], ["Ni", "1b", 0.2678, 0.5, 0.5818], ["Ni", "1b", 0.2708, 0.5, 0.7569], ["Ni", "1b", 0.4909, 0.5, 0.9869], ["Ni", "1b", 0.4949, 0.5, 0.3487], ["Ni", "1b", 0.7259, 0.5, 0.7614], ["Ni", "1b", 0.7276, 0.5, 0.5777], ["Ni", "1b", 0.7667, 0.5, 0.0794], ["Ni", "1b", 0.7668, 0.5, 0.2567], ["Ni", "1b", 0.992, 0.5, 0.8493], ["Ni", "1b", 0.9949, 0.5, 0.4905], ["Al", "1a", 0.1446, 0, 0.521], ["Al", "1a", 0.284, 0, 0.6743], ["Al", "1a", 0.3423, 0, 0.0236], ["Al", "1a", 0.3434, 0, 0.3122], ["Al", "1a", 0.6438, 0, 0.0188], ["Al", "1a", 0.6441, 0, 0.3172], ["Al", "1a", 0.793, 0, 0.1676], ["Al", "1a", 0.8452, 0, 0.5276], ["Al", "1a", 0.8518, 0, 0.8124], ["Al", "1b", 0.005, 0.5, 0.1675], ["Al", "1b", 0.2422, 0.5, 0.9116], ["Al", "1b", 0.2473, 0.5, 0.421], ["Al", "1b", 0.5061, 0.5, 0.6682], ["Al", "1b", 0.7445, 0.5, 0.9202], ["Al", "1b", 0.7482, 0.5, 0.4174]], "relaxed_in": "r²SCAN", "starting_structure": "a guess, made by putting other elements into another crystal's structure, and relaxing or resizing it with learned potentials"}, "ground_state": {"method": "r²SCAN", "program": "our DFT code", "energy_above_hull_meV_per_atom": 46, "magnetic_order": "none"}, "run_times": {"this_property": ["Our DFT code, r²SCAN single point with Bader charges (36 atoms, 144 k-points): 1.7 min on 16 vCPUs (AMD EPYC)."]}}